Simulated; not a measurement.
{"formula": "Cs4I2O9", "space_group": "P6_3/mmc", "property": "orbital make-up of the electronic states", "method": {"name": "r²SCAN, with Löwdin's projections of the states", "program": "our DFT code", "known_error": "In our tests on 61 crystals, our DFT code and VASP agreed within 0.05 eV on a centre and 1 point on a share nine times in ten, but another choice of orbitals often changes a share by 10 to 60% of itself, and typically moves a centre by 0.1 eV, or by 0.3 for an early metal's d and 0.7 for a metal's p."}, "notes": ["Our DFT code projects the states on free atoms' orbitals, made orthogonal by Löwdin's method, and our own script averages over energy, so counts and shares are approximate.", "A shell's centre is the mean energy of the middle 80% of its filled states, over all its element's atoms, and its marks are the means around their 10% and 90% points. Its count includes its share of the bonds, so a formally empty shell has one too.", "What a shell has below the lowest energy that is counted, as in the 2s bands of N, O and F, is left out, so its count can be short.", "Energies are from the valence-band top, and states are counted down to −12 eV, or −17 for Cs 5p. A shell may have gaps between its marks, so its centre is a mean and needn't be a level. Weight in a distant band can pull a mark far out, and the centre too.", "The shares of the highest filled and the lowest empty state are means over any states that are degenerate with them. Those within 0.3 eV can differ, since a flatter band nearby can outweigh that state.", "The empty d shell of Cs isn't projected on, so the other atoms' shares take in part of that weight.", "These states are calculated without spin–orbit coupling, which would split Cs 5p and I 5p.", "The remaining notes are on the crystal's structure and ground state.", "The gap in r²SCAN is typically 20 to 30% too narrow, by our tests."], "caution": "Some of these results are doubtful; see the notes after them.", "values": {"filled_shells": {"Cs 5p": {"electrons_per_atom": 5.9, "centre_eV": -6.35, "lower_mark_eV": -6.9, "upper_mark_eV": -5.1}, "I 5p": {"electrons_per_atom": 1.5, "centre_eV": -5.55, "lower_mark_eV": -7.3, "upper_mark_eV": -4.2}, "O 2p": {"electrons_per_atom": 5.0, "centre_eV": -1.91, "lower_mark_eV": -5.8, "upper_mark_eV": -0.4}}, "shares_within_0.3_eV_of_the_valence_band_top_percent": {"O 2p": 99, "the rest": 1}, "shares_within_0.3_eV_of_the_conduction_band_bottom_percent": {"O 2p": 51, "I 5p": 1, "the rest": 48}, "shares_of_the_highest_filled_state_percent": {"O 2p": 99, "the rest": 1}, "shares_of_the_lowest_empty_state_percent": {"O 2p": 46, "I 5p": 1, "the rest": 53}}, "structure": {"cell": {"a": 6.701, "c": 16.204}, "sites": [["Cs", "2a", 0, 0, 0], ["Cs", "2b", 0, 0, 0.25], ["Cs", "4f", "1/3", "2/3", 0.0964], ["I", "4f", "1/3", "2/3", 0.6608], ["O", "6h", 0.5436, 0.0872, 0.25], ["O", "12k", 0.1968, 0.3936, 0.6071]], "relaxed_in": "r²SCAN", "starting_structure": "a guess, made by putting other elements into another crystal's structure, and relaxing or resizing it with learned potentials"}, "ground_state": {"method": "r²SCAN", "program": "our DFT code", "energy_above_hull_meV_per_atom": 0, "magnetic_order": "none"}, "notes_on_the_results": {"notes": ["The highest energy at which Cs 5p holds most of the states is −5.93 eV, with no empty range between that and the next filled states.", "The rest of the states lies in shells that aren't named, such as most elements' outer s, or in no orbital, as between the atoms. At the conduction-band bottom it is so large that the named shells are a poor description. Most metals' empty p shells aren't projected on, so their neighbours' counts and shares take in part of that weight."]}, "run_times": {"this_property": ["Our DFT code, r²SCAN single point with density of states (30 atoms, 75 k-points, 400-point k-mesh for the density of states): 2.1 min on 16 vCPUs (Intel Xeon)."]}}